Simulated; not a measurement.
{"formula": "SrLuIO6", "space_group": "P-31c", "property": "orbital make-up of the electronic states", "method": {"name": "r²SCAN, with Löwdin's projections of the states", "program": "our DFT code", "known_error": "In our tests on 61 crystals, our DFT code and VASP agreed within 0.05 eV on a centre and 1 point on a share nine times in ten, but another choice of orbitals often changes a share by 10 to 60% of itself, and typically moves a centre by 0.1 eV, or by 0.3 for an early metal's d and 0.7 for a metal's p."}, "notes": ["Our DFT code projects the states on free atoms' orbitals, made orthogonal by Löwdin's method, and our own script averages over energy, so counts and shares are approximate.", "A shell's centre is the mean energy of the middle 80% of its filled states, over all its element's atoms, and its marks are the means around their 10% and 90% points. Its count includes its share of the bonds, so a formally empty shell has one too.", "What a shell has below the lowest energy that is counted, as in the 2s bands of N, O and F, is left out, so its count can be short.", "Energies are from the valence-band top, and states are counted down to −12 eV. A shell may have gaps between its marks, so its centre is a mean and needn't be a level. Weight in a distant band can pull a mark far out, and the centre too.", "The shares of the highest filled and the lowest empty state are means over any states that are degenerate with them. Those within 0.3 eV can differ, since a flatter band nearby can outweigh that state.", "The empty d shell of Sr is projected on for the shares, and not for the counts.", "The d shells of Sr and Lu are wide enough to take in part of the neighbours' states, so their weight in the filled states can be too high.", "r²SCAN puts Lu's filled 4f levels too high, so their centre is too shallow, and their share of the highest filled states can be too high.", "These states are calculated without spin–orbit coupling, which would split I 5p and Lu 4f.", "The remaining notes are on the crystal's structure and ground state.", "The gap in r²SCAN is typically 20 to 30% too narrow, by our tests."], "caution": "Some of these results are doubtful; see the notes after them.", "structure": {"cell": {"a": 5.527, "c": 10.245}, "sites": [["Sr", "2b", 0, 0, 0], ["Lu", "2c", "1/3", "2/3", 0.25], ["I", "2d", "2/3", "1/3", 0.25], ["O", "12i", 0.0443, 0.3951, 0.6454]], "relaxed_in": "r²SCAN", "starting_structure": "a guess, made by putting other elements into another crystal's structure, and relaxing or resizing it with learned potentials"}, "values": {"filled_shells": {"Lu 5d": {"electrons_per_atom": 1.1, "centre_eV": -2.69, "lower_mark_eV": -5.9, "upper_mark_eV": -0.8}, "Lu 4f": {"electrons_per_atom": 14.0, "centre_eV": -1.63, "lower_mark_eV": -2.0, "upper_mark_eV": -1.0}, "I 5p": {"electrons_per_atom": 1.4, "centre_eV": -5.84, "lower_mark_eV": -6.0, "upper_mark_eV": -5.6}, "O 2p": {"electrons_per_atom": 5.0, "centre_eV": -2.09, "lower_mark_eV": -5.3, "upper_mark_eV": -0.4}}, "shares_within_0.3_eV_of_the_valence_band_top_percent": {"O 2p": 85, "Lu 4f": 12, "Sr 4d": 1, "Lu 5d": 1, "the rest": 1}, "shares_within_0.3_eV_of_the_conduction_band_bottom_percent": {"O 2p": 39, "Lu 5d": 8, "the rest": 52}, "shares_of_the_highest_filled_state_percent": {"O 2p": 87, "Lu 4f": 12, "the rest": 1}, "shares_of_the_lowest_empty_state_percent": {"O 2p": 34, "Lu 5d": 8, "the rest": 58}}, "ground_state": {"method": "r²SCAN", "program": "our DFT code", "energy_above_hull_meV_per_atom": 0, "magnetic_order": "none"}, "notes_on_the_results": {"notes": ["The rest of the states lies in shells that aren't named, such as most elements' outer s, or in no orbital, as between the atoms. At the conduction-band bottom it is so large that the named shells are a poor description. Most metals' empty p shells aren't projected on, so their neighbours' counts and shares take in part of that weight."]}, "run_times": {"this_property": ["Our DFT code, r²SCAN single point with density of states, 2 runs (18 atoms, 108 k-points, 864-point k-mesh for the density of states): 30 to 41 s each on 16 vCPUs (Intel Xeon).", "Of these, the runs added for the analysis of the shells (methods run: r²SCAN) used 11 vCPU-minutes.", "Of these, the runs added for the analysis of the band edges (methods run: r²SCAN) used 8.0 vCPU-minutes.", "A calculation may also rest on runs that weren't added for it."]}}